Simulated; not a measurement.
{"material": "Cmcm TiSi₂(010) on P6₃/mmc MgMoN₂(0001)", "family": "metals on semiconductors and insulators", "design": {"substrate": "MgMoN2", "film": "TiSi2 Cmcm", "fit": 1}, "method": "One abrupt interface between two stoichiometric slabs in vacuum, at 0 K, with the film strained to the substrate. Indices are on the axes of each space group's standard setting. Each crystal was relaxed beforehand in r²SCAN+rVV10 in VASP. The learned potential PET-MAD ranked its faces and endings, and with D3 chose the arrangement, and but for magnetic metals and some other magnets set the film's thinning and inner displacements and each slab's far face, which DFT holds as they are. r²SCAN+rVV10 in our DFT code (PAW, 480 eV, dipole correction) relaxed up to 6 Å on each side of the interface, and the same atoms of each slab alone, for up to three pairs of endings. The values are those of the pair with the highest work of separation less the cost of its two cuts, which is the potential's less what the bare slabs gain in DFT. Band edges are those of the unstrained bulk crystals in HSE06, plus any spin–orbit shift from r²SCAN in VASP, lined up by the atoms' potentials in each slab's middle, and followed to the interface along any field there.", "check_against_measurements": {"summary": "The barriers were compared with published measurements on 249 pairs, whatever face was measured and with a pair's two barriers related by its measured gap, and were 0.45 eV off for electrons and 0.53 for holes (root mean square), with the largest misses on wide gaps. Their differences between two substrates under one metal beat predicting none, though for electrons only narrowly without the gaps of over 5 eV, but those between two metals on one substrate didn't: they were 0.44 eV off against 0.38, though 70% of those measured at 0.2 eV or more had the right sign. The works were compared with those of 62 pairs, mostly from liquid drops on ceramics or glass and then raised by 28% (the median by which the solid metals' calculated surface energies exceed their liquids' measured surface tensions), and were 0.76 J/m² too high on average, most of all on nitrides, SiC and diamond, and their differences were worse than predicting none (1.04 against 0.54 J/m²). The dipole is unchecked. Where two metals' barriers were calculated to differ by 0.65 eV or more, the measured difference was typically a third of that, so a ranking of metals is the calculation's, and may not hold in real contacts. The 25 electron barriers that were calculated at 0.6 eV or less, with 1.5 eV or more for holes, were 0.5 eV too low on average. About a fifth of the library was added after this comparison: most of its magnets, ordered alloys and semimetals, every crystal of over 24 atoms, and those with Pr, Nd or a noble gas. Eleven electron barriers with those metals, seven of them Cr's, were then 0.77 eV off, or 0.43 without Cr on BN, which was 2.2 eV too low. Three more were stopped unfinished.", "properties": {"electron barrier": {"bar": "missed, with an error in a change of substrate of 0.63 eV, against a bar of 0.40 and 1.31 for predicting no change", "least_change_taken_as_resolved": "0.65 eV"}, "hole barrier": {"bar": "missed, with an error in a change of substrate of 0.80 eV, against a bar of 0.40 and 1.71 for predicting no change", "least_change_taken_as_resolved": "0.8 eV"}}, "failed": {"a barrier's change between two metals on one substrate": "an error of 0.44 eV, against a bar of 0.40 and 0.38 for predicting no change", "work of separation": "an error in a change of 1.04 J/m², against a bar of 0.45 and 0.54 for predicting no change"}}, "known_limit": "Against measurements of liquid metals on crystals with a gap, this method's works of separation did worse than predicting no change. They are those of ideal, clean faces, and can be many times the measured ones, above all on diamond, SiC and nitrides.", "warnings": ["Nothing tests how far the two crystals would react in time, or whether this interface could be grown. Other faces, endings or oxygen contents can give very different values."], "caution": "Some of these results are doubtful; see the notes after them.", "substrate": {"formula": "MgMoN2", "space_group": "P6_3/mmc", "lattice_lengths_A": [2.906, 2.906, 10.504], "face": "(0001)", "cells_in_the_ending": 2, "outer_planes_before_relaxing": "Mg, N₂ at 1.3 Å, Mo₂ at 2.6 Å", "on_the_relaxed_bare_face": "each element's outermost atom lies at a depth of 0.0 Å for Mg, 1.1 Å for N and 2.4 Å for Mo", "hse06_gap_eV": 1.28, "r2scan_rvv10_gap_without_spin_orbit_coupling_eV": 0.87, "spin_orbit_coupling_included": true, "bare_ionisation_energy_eV": 3.24, "bare_electron_affinity_eV": 1.96}, "film": {"formula": "TiSi2", "space_group": "Cmcm", "lattice_lengths_A": [3.522, 13.501, 3.563], "face": "(010)", "cells_in_the_ending": 1, "outer_planes_before_relaxing": "Si₂, Ti at 2.0 Å, Si at 2.6 Å", "on_the_relaxed_bare_face": "each element's outermost atom lies at a depth of 0.0 Å for Si and 2.1 Å for Ti", "note": "The lattice lengths are the unstrained crystal's, and the bare levels the strained film's.", "bare_work_function_eV": 5.29}, "fit": "6 cells of TiSi₂(010) on 10 of MgMoN₂(0001), with [102] along [5-1-40], in 73.1 Å² and 272 atoms; the film is strained by +0.6% and −3.4% in the plane and +0.9% along its normal", "values": {"electron_barrier_eV": 1.55, "hole_barrier_eV": -0.27, "work_of_separation_J_per_m2": 1.97, "shortest_distance_across_A": 2.72, "interface_dipole_eV": 1.79}, "standard_errors": {"work_of_separation_J_per_m2": 0.07, "electron_barrier_eV": 0.27, "hole_barrier_eV": 0.27, "interface_dipole_eV": 0.64, "shortest_distance_across_A": 0.45}, "definitions": {"electron_barrier_eV": "The substrate's conduction edge less the Fermi level.", "hole_barrier_eV": "The Fermi level less the substrate's valence edge.", "work_of_separation_J_per_m2": "The energy to part the interface into two relaxed slabs, with the film still strained.", "shortest_distance_across_A": "The shortest distance between an atom of the substrate and one of the film.", "interface_dipole_eV": "How far joining raises the film's levels against the substrate's, from where a common vacuum level puts them.", "standard_errors": "Rough allowances for tied endings, a field in a slab, charge in r²SCAN's bands or a semimetal's gap on the k-mesh. They aren't statistical, and leave out the method's own error."}, "search": ["the learned potential PET-MAD, with D3's dispersion, relaxed 30 placings of 3 pairs of endings, and has a work of separation of 2.20 J/m² for this one", "MgMoN₂(0001) is made neutral by a partly filled outer plane, and ends, before relaxing and in 2 cells of its face, in Mg, N₂ at 1.3 Å, Mo₂ at 2.6 Å", "TiSi₂ ends, before relaxing and in one cell of its face, in Si₂, Ti at 2.0 Å, Si at 2.6 Å"], "other_endings": ["in the same DFT with TiSi₂ ending in Ti, Si at 0.6 Å, Si at 2.2 Å, Ti at 2.8 Å, which ranks 0.05 J/m² behind: electron barrier 1.47 eV, hole barrier −0.19 eV, dipole +0.63 eV and work of separation 1.83 J/m², with a bare work function of 4.05 eV for TiSi₂ and Si–N nearest across (its joined cell's furthest atom, of Si, moved 2.16 Å; less sure, for charge in r²SCAN's own bands, a negative barrier, states deep in a bare slab's gap and a rearranged joined cell)", "in the same DFT with TiSi₂ ending in Si, Ti at 0.6 Å, Si₂ at 2.6 Å, which ranks 0.37 J/m² behind: electron barrier 1.50 eV, hole barrier −0.22 eV, dipole +0.80 eV and work of separation 1.44 J/m², with a bare work function of 4.25 eV for TiSi₂ and Si–Mg nearest across (its joined cell's furthest atom, of Mg, moved 0.19 Å; less sure, for charge in r²SCAN's own bands, a negative barrier and states deep in a bare slab's gap)", "another pair of endings ties with the first, in this ranking or in the potential's alone, so its values could have come first"], "bonding": "shortest distance across 2.72 Å (Si–Mg, the film's atom first); contacts within 1.17 times their covalent radii and 0.7 Å of both atoms' shortest: Si–Mg 13.7 per nm² at 2.72–2.91 Å", "structure": {"cell_A": [[-5.813, 5.034, 0.0], [-8.719, -5.034, 0.0], [0.0, 0.0, 53.76]], "symbols": "Mg N N Mo Mo N N Mg Mg N N Mo Mo N N Mg Mg N N Mo Mo N N Mg Mg N N Mo Mo N N Mg Mg N N Mo Mo N N Mg Mg N N Mo Mo N N Mg Mg N N Mo Mo N N Mg Mg N N Mo Mo N N Mg Mg N N Mo Mo N N Mg Mg N N Mo Mo N N Mg Mg N N Mo Mo N N Mg Mg N N Mo Mo N N Mg Mg N N Mo Mo N N Mg Mg N N Mo Mo N N Mg Mg N N Mo Mo N N Mg Mg N N Mo Mo N N Mg Mg N N Mo Mo N N Mg Mg N N Mo Mo N N Mg Mg N N Mo Mo N N Mg Mg N N Mo Mo N N Mg Mg N N Mo Mo N N Mg Mg N N Mo Mo N N Mg Mg N N Mo Mo N N Mg Mg N N Mo Mo N N Mg Mg N N Mo Mo N N Mg Ti Si Si Ti Si Si Ti Si Si Ti Si Si Ti Si Si Ti Si Si Ti Si Si Ti Si Si Ti Si Si Ti Si Si Ti Si Si Ti Si Si Ti Si Si Ti Si Si Ti Si Si Ti Si Si Ti Si Si Ti Si Si Ti Si Si Ti Si Si Ti Si Si Ti Si Si Ti Si Si Ti Si Si", "substrate_atoms": 200, "positions_from_the_learned_potential_A": [[-11.62, 0.04, 7.05], [-4.36, -0.82, 8.22], [-11.62, 1.66, 8.29], [-10.17, 0.85, 9.53], [-5.81, -1.7, 9.46], [-4.36, -0.85, 10.77], [-5.81, -3.34, 10.81], [-11.62, -0.0, 12.1], [-4.36, -2.51, 12.11], [-10.17, 0.84, 13.45], [-5.81, -1.68, 13.45], [-4.36, -0.84, 14.74], [-11.63, 1.68, 14.74], [-10.17, 0.84, 16.03], [-5.81, -1.68, 16.03], [-11.63, -0.0, 17.37], [-10.17, 2.52, 17.37], [-4.36, -0.84, 18.7], [-11.63, 1.68, 18.7], [-10.17, 0.84, 19.99], [-5.81, -1.68, 19.99], [-4.36, -0.84, 21.28], [-11.63, 1.68, 21.28], [-11.63, -0.0, 22.62], [-10.17, 2.52, 22.62], [-10.17, 0.84, 23.95], [-5.81, -1.68, 23.95], [-4.36, -0.84, 25.24], [-11.63, 1.68, 25.24], [-10.17, 0.84, 26.54], [-5.81, -1.68, 26.54], [-11.63, 0.01, 27.87], [-10.17, 2.51, 27.88], [-4.36, -0.83, 29.18], [-11.63, 1.67, 29.22], [-10.18, 0.83, 30.52], [-5.82, -1.67, 30.47], [-4.36, -0.88, 31.7], [-5.82, -3.32, 31.76], [-10.15, 2.47, 33.04], [-8.71, 0.04, 7.05], [-1.45, -0.82, 8.22], [-8.72, 1.66, 8.29], [-7.26, 0.85, 9.53], [-8.72, 3.34, 9.46], [-7.26, 4.18, 10.77], [-8.72, 1.69, 10.81], [-8.72, -0.0, 12.1], [-7.26, 2.52, 12.11], [-7.27, 0.84, 13.45], [-2.91, -1.68, 13.45], [-7.27, 4.19, 14.74], [-8.72, 1.68, 14.74], [-7.27, 0.84, 16.03], [-2.91, -1.68, 16.03], [-8.72, -0.0, 17.37], [-7.27, 2.52, 17.37], [-7.27, 4.19, 18.7], [-8.72, 1.68, 18.7], [-7.27, 0.84, 19.99], [-2.91, -1.68, 19.99], [-7.27, 4.19, 21.28], [-8.72, 1.68, 21.28], [-8.72, -0.0, 22.62], [-7.27, 2.52, 22.62], [-7.27, 0.84, 23.95], [-2.91, -1.68, 23.95], [-7.27, 4.19, 25.24], [-8.72, 1.68, 25.24], [-7.27, 0.84, 26.54], [-2.91, -1.68, 26.54], [-8.72, 0.01, 27.87], [-7.27, 2.51, 27.88], [-1.46, -0.82, 29.17], [-8.72, 1.67, 29.21], [-7.27, 0.83, 30.52], [-2.91, -1.67, 30.46], [-7.27, 4.17, 31.69], [-8.72, 1.71, 31.74], [-7.24, 2.55, 32.97], [-5.81, 0.04, 7.05], [-13.08, -0.82, 8.22], [-5.81, 1.66, 8.29], [-4.36, 0.85, 9.53], [-5.81, 3.34, 9.46], [-13.08, -0.85, 10.77], [-5.81, 1.69, 10.81], [-5.81, -0.0, 12.1], [-4.36, 2.52, 12.11], [-4.36, 0.84, 13.45], [-5.81, 3.36, 13.45], [-13.08, -0.84, 14.74], [-5.81, 1.68, 14.74], [-4.36, 0.84, 16.03], [-5.81, 3.36, 16.03], [-5.81, -0.0, 17.37], [-4.36, 2.52, 17.37], [-13.08, -0.84, 18.7], [-5.81, 1.68, 18.7], [-4.36, 0.84, 19.99], [-5.81, 3.36, 19.99], [-13.08, -0.84, 21.28], [-5.81, 1.68, 21.28], [-5.81, -0.0, 22.62], [-4.36, 2.52, 22.62], [-4.36, 0.84, 23.95], [-5.81, 3.36, 23.95], [-13.08, -0.84, 25.24], [-5.81, 1.68, 25.24], [-4.36, 0.84, 26.54], [-5.81, 3.36, 26.54], [-5.81, 0.0, 27.87], [-4.36, 2.51, 27.88], [-13.08, -0.82, 29.17], [-5.81, 1.67, 29.21], [-4.36, 0.82, 30.53], [-5.81, 3.37, 30.46], [-13.08, -0.87, 31.69], [-5.81, 1.71, 31.75], [-4.36, 2.54, 33.03], [-2.9, 0.04, 7.05], [-10.17, -0.82, 8.22], [-2.9, 1.66, 8.29], [-1.45, 0.85, 9.53], [-11.62, -1.7, 9.46], [-10.17, -0.85, 10.77], [-2.91, 1.69, 10.81], [-2.9, -0.0, 12.1], [-10.17, -2.51, 12.11], [-1.45, 0.84, 13.45], [-11.63, -1.68, 13.45], [-10.17, -0.84, 14.74], [-2.91, 1.68, 14.74], [-1.45, 0.84, 16.03], [-11.63, -1.68, 16.03], [-2.91, -0.0, 17.37], [-10.17, -2.52, 17.37], [-10.17, -0.84, 18.7], [-2.91, 1.68, 18.7], [-1.45, 0.84, 19.99], [-11.63, -1.68, 19.99], [-10.17, -0.84, 21.28], [-2.91, 1.68, 21.28], [-2.91, -0.0, 22.62], [-10.17, -2.52, 22.62], [-1.45, 0.84, 23.95], [-11.63, -1.68, 23.95], [-10.17, -0.84, 25.24], [-2.91, 1.68, 25.24], [-1.45, 0.84, 26.54], [-11.63, -1.68, 26.54], [-2.91, 0.0, 27.87], [-10.17, -2.52, 27.88], [-10.18, -0.82, 29.17], [-2.91, 1.67, 29.21], [-1.46, 0.83, 30.52], [-11.63, -1.67, 30.46], [-10.18, -0.86, 31.68], [-2.91, 1.71, 31.74], [-10.17, -2.49, 32.97], [-8.71, -5.0, 7.05], [-7.26, -0.82, 8.22], [-8.72, -3.37, 8.29], [-7.26, -4.18, 9.53], [-8.72, -1.7, 9.46], [-7.26, -0.85, 10.77], [-8.72, -3.34, 10.81], [-5.81, 5.03, 12.1], [-7.26, -2.51, 12.11], [-7.27, -4.19, 13.45], [-8.72, -1.68, 13.45], [-7.27, -0.84, 14.74], [-8.72, -3.36, 14.74], [-7.27, -4.19, 16.03], [-8.72, -1.68, 16.03], [0.0, 0.0, 17.37], [-7.27, -2.52, 17.37], [-7.27, -0.84, 18.7], [-8.72, -3.36, 18.7], [-7.27, -4.19, 19.99], [-8.72, -1.68, 19.99], [-7.27, -0.84, 21.28], [-8.72, -3.36, 21.28], [0.0, 0.0, 22.62], [-7.27, -2.52, 22.62], [-7.27, -4.19, 23.95], [-8.72, -1.68, 23.95], [-7.27, -0.84, 25.24], [-8.72, -3.36, 25.24], [-7.27, -4.19, 26.54], [-8.72, -1.68, 26.54], [-8.72, -5.03, 27.87], [-7.27, -2.52, 27.88], [-7.27, -0.83, 29.17], [-8.72, -3.37, 29.22], [-13.08, 0.83, 30.53], [-8.72, -1.66, 30.46], [-7.27, -0.85, 31.68], [-8.71, -3.31, 31.76], [-7.27, -2.4, 33.04], [-3.05, 0.54, 46.71], [-5.23, -0.71, 46.54], [-3.54, -1.13, 44.79], [-4.75, 0.97, 44.06], [-3.05, 0.55, 42.1], [-5.23, -0.71, 42.1], [-3.54, -1.13, 40.11], [-4.75, 0.97, 39.51], [-9.83, 2.22, 37.91], [-5.23, -0.71, 37.32], [-3.51, -1.08, 35.29], [-4.77, 0.95, 35.29], [-6.45, 1.38, 46.71], [-8.63, 0.12, 46.54], [-6.93, -0.29, 44.79], [-8.14, 1.8, 44.06], [-6.44, 1.39, 42.1], [-8.62, 0.13, 42.1], [-6.93, -0.29, 40.11], [-8.14, 1.81, 39.52], [-7.41, -1.97, 37.91], [-8.63, 0.12, 37.3], [-6.91, -0.26, 35.27], [-8.18, 1.8, 35.34], [-9.84, 2.22, 46.71], [-12.02, 0.96, 46.54], [-10.32, 0.55, 44.79], [-5.72, -2.39, 44.06], [-9.83, 2.23, 42.1], [-12.01, 0.97, 42.1], [-10.32, 0.55, 40.11], [-5.71, -2.39, 39.51], [-10.81, -1.14, 37.91], [-12.01, 0.96, 37.33], [-10.34, 0.52, 35.28], [-5.73, -2.38, 35.35], [-7.41, -1.97, 46.71], [-9.59, -3.23, 46.54], [-7.9, -3.65, 44.79], [-9.11, -1.55, 44.06], [-7.41, -1.97, 42.1], [-9.59, -3.23, 42.1], [-7.9, -3.65, 40.11], [-9.11, -1.55, 39.51], [-14.19, -0.29, 37.91], [-9.58, -3.23, 37.33], [-7.92, -3.71, 35.35], [-9.07, -1.55, 35.28], [-10.8, -1.13, 46.71], [-4.27, 2.64, 46.54], [-2.57, 2.22, 44.79], [-12.5, -0.71, 44.06], [-10.8, -1.13, 42.1], [-4.26, 2.65, 42.1], [-11.29, -2.81, 40.11], [-12.5, -0.71, 39.51], [-3.05, 0.55, 37.9], [-4.27, 2.64, 37.32], [-2.59, 2.2, 35.36], [-12.47, -0.69, 35.26], [-5.48, 4.74, 46.71], [-7.66, 3.48, 46.54], [-5.96, 3.06, 44.79], [-1.36, 0.13, 44.06], [-14.19, -0.29, 42.1], [-7.65, 3.48, 42.1], [-5.96, 3.06, 40.11], [-1.36, 0.13, 39.51], [-6.45, 1.38, 37.91], [-7.66, 3.49, 37.32], [-5.94, 3.1, 35.32], [-1.36, 0.14, 35.26]], "relaxed_positions_A": [[-11.62, 0.04, 7.05], [-4.36, -0.82, 8.22], [-11.62, 1.66, 8.29], [-10.17, 0.85, 9.53], [-5.81, -1.7, 9.46], [-4.36, -0.85, 10.77], [-5.81, -3.34, 10.81], [-11.62, -0.0, 12.1], [-4.36, -2.51, 12.11], [-10.17, 0.84, 13.45], [-5.81, -1.68, 13.45], [-4.36, -0.84, 14.74], [-11.63, 1.68, 14.74], [-10.17, 0.84, 16.03], [-5.81, -1.68, 16.03], [-11.63, 0.0, 17.37], [-10.17, 2.52, 17.37], [-4.36, -0.84, 18.7], [-11.63, 1.68, 18.7], [-10.17, 0.84, 19.99], [-5.81, -1.68, 19.99], [-4.36, -0.84, 21.28], [-11.63, 1.68, 21.28], [-11.63, 0.0, 22.62], [-10.17, 2.52, 22.62], [-10.17, 0.84, 23.95], [-5.81, -1.68, 23.95], [-4.36, -0.84, 25.24], [-11.63, 1.68, 25.24], [-10.17, 0.84, 26.54], [-5.81, -1.68, 26.54], [-11.63, 0.01, 27.89], [-10.17, 2.51, 27.89], [-4.36, -0.83, 29.19], [-11.62, 1.67, 29.23], [-10.17, 0.82, 30.54], [-5.81, -1.67, 30.48], [-4.35, -0.88, 31.68], [-5.81, -3.32, 31.76], [-10.15, 2.49, 33.01], [-8.71, 0.04, 7.05], [-1.45, -0.82, 8.22], [-8.72, 1.66, 8.29], [-7.26, 0.85, 9.53], [-8.72, 3.34, 9.46], [-7.26, 4.18, 10.77], [-8.72, 1.69, 10.81], [-8.72, -0.0, 12.1], [-7.26, 2.52, 12.11], [-7.27, 0.84, 13.45], [-2.91, -1.68, 13.45], [-7.27, 4.19, 14.74], [-8.72, 1.68, 14.74], [-7.27, 0.84, 16.03], [-2.91, -1.68, 16.03], [-8.72, 0.0, 17.37], [-7.27, 2.52, 17.37], [-7.27, 4.19, 18.7], [-8.72, 1.68, 18.7], [-7.27, 0.84, 19.99], [-2.91, -1.68, 19.99], [-7.27, 4.19, 21.28], [-8.72, 1.68, 21.28], [-8.72, 0.0, 22.62], [-7.27, 2.52, 22.62], [-7.27, 0.84, 23.95], [-2.91, -1.68, 23.95], [-7.27, 4.19, 25.24], [-8.72, 1.68, 25.24], [-7.27, 0.84, 26.54], [-2.91, -1.68, 26.54], [-8.72, 0.01, 27.89], [-7.27, 2.51, 27.89], [-1.45, -0.83, 29.19], [-8.72, 1.67, 29.23], [-7.27, 0.82, 30.53], [-2.91, -1.67, 30.47], [-7.26, 4.17, 31.67], [-8.71, 1.71, 31.76], [-7.25, 2.56, 32.96], [-5.81, 0.04, 7.05], [-13.08, -0.82, 8.22], [-5.81, 1.66, 8.29], [-4.36, 0.85, 9.53], [-5.81, 3.34, 9.46], [-13.08, -0.85, 10.77], [-5.81, 1.69, 10.81], [-5.81, -0.0, 12.1], [-4.36, 2.52, 12.11], [-4.36, 0.84, 13.45], [-5.81, 3.36, 13.45], [-13.08, -0.84, 14.74], [-5.81, 1.68, 14.74], [-4.36, 0.84, 16.03], [-5.81, 3.36, 16.03], [-5.81, 0.0, 17.37], [-4.36, 2.52, 17.37], [-13.08, -0.84, 18.7], [-5.81, 1.68, 18.7], [-4.36, 0.84, 19.99], [-5.81, 3.36, 19.99], [-13.08, -0.84, 21.28], [-5.81, 1.68, 21.28], [-5.81, 0.0, 22.62], [-4.36, 2.52, 22.62], [-4.36, 0.84, 23.95], [-5.81, 3.36, 23.95], [-13.08, -0.84, 25.24], [-5.81, 1.68, 25.24], [-4.36, 0.84, 26.54], [-5.81, 3.36, 26.54], [-5.81, 0.0, 27.89], [-4.36, 2.51, 27.89], [-13.08, -0.83, 29.19], [-5.81, 1.67, 29.23], [-4.36, 0.82, 30.53], [-5.81, 3.37, 30.47], [-13.07, -0.87, 31.68], [-5.81, 1.71, 31.76], [-4.35, 2.53, 32.99], [-2.9, 0.04, 7.05], [-10.17, -0.82, 8.22], [-2.9, 1.66, 8.29], [-1.45, 0.85, 9.53], [-11.62, -1.7, 9.46], [-10.17, -0.85, 10.77], [-2.91, 1.69, 10.81], [-2.9, -0.0, 12.1], [-10.17, -2.51, 12.11], [-1.45, 0.84, 13.45], [-11.63, -1.68, 13.45], [-10.17, -0.84, 14.74], [-2.91, 1.68, 14.74], [-1.45, 0.84, 16.03], [-11.63, -1.68, 16.03], [-2.91, 0.0, 17.37], [-10.17, -2.52, 17.37], [-10.17, -0.84, 18.7], [-2.91, 1.68, 18.7], [-1.45, 0.84, 19.99], [-11.63, -1.68, 19.99], [-10.17, -0.84, 21.28], [-2.91, 1.68, 21.28], [-2.91, 0.0, 22.62], [-10.17, -2.52, 22.62], [-1.45, 0.84, 23.95], [-11.63, -1.68, 23.95], [-10.17, -0.84, 25.24], [-2.91, 1.68, 25.24], [-1.45, 0.84, 26.54], [-11.63, -1.68, 26.54], [-2.91, 0.0, 27.89], [-10.17, -2.52, 27.89], [-10.17, -0.83, 29.19], [-2.91, 1.66, 29.23], [-1.45, 0.82, 30.53], [-11.63, -1.67, 30.47], [-10.17, -0.87, 31.68], [-2.91, 1.7, 31.75], [-10.16, -2.51, 32.96], [-8.71, -5.0, 7.05], [-7.26, -0.82, 8.22], [-8.72, -3.37, 8.29], [-7.26, -4.18, 9.53], [-8.72, -1.7, 9.46], [-7.26, -0.85, 10.77], [-8.72, -3.34, 10.81], [-5.81, 5.03, 12.1], [-7.26, -2.51, 12.11], [-7.27, -4.19, 13.45], [-8.72, -1.68, 13.45], [-7.27, -0.84, 14.74], [-8.72, -3.36, 14.74], [-7.27, -4.19, 16.03], [-8.72, -1.68, 16.03], [0.0, 0.0, 17.37], [-7.27, -2.52, 17.37], [-7.27, -0.84, 18.7], [-8.72, -3.36, 18.7], [-7.27, -4.19, 19.99], [-8.72, -1.68, 19.99], [-7.27, -0.84, 21.28], [-8.72, -3.36, 21.28], [0.0, 0.0, 22.62], [-7.27, -2.52, 22.62], [-7.27, -4.19, 23.95], [-8.72, -1.68, 23.95], [-7.27, -0.84, 25.24], [-8.72, -3.36, 25.24], [-7.27, -4.19, 26.54], [-8.72, -1.68, 26.54], [-8.72, -5.03, 27.89], [-7.27, -2.52, 27.9], [-7.26, -0.83, 29.19], [-8.72, -3.37, 29.23], [-13.08, 0.82, 30.54], [-8.72, -1.67, 30.47], [-7.26, -0.86, 31.68], [-8.71, -3.32, 31.76], [-7.26, -2.46, 33.0], [-3.06, 0.54, 46.81], [-5.24, -0.72, 46.64], [-3.54, -1.13, 44.89], [-4.75, 0.96, 44.16], [-3.06, 0.55, 42.2], [-5.23, -0.71, 42.2], [-3.54, -1.13, 40.21], [-4.75, 0.97, 39.58], [-9.83, 2.22, 37.97], [-5.23, -0.71, 37.44], [-3.52, -1.09, 35.35], [-4.77, 0.95, 35.38], [-6.45, 1.38, 46.81], [-8.63, 0.12, 46.64], [-6.93, -0.3, 44.89], [-8.14, 1.8, 44.16], [-6.45, 1.39, 42.2], [-8.62, 0.13, 42.2], [-6.93, -0.29, 40.21], [-8.14, 1.81, 39.58], [-7.41, -1.97, 37.97], [-8.63, 0.12, 37.45], [-6.93, -0.28, 35.36], [-8.17, 1.8, 35.41], [-9.84, 2.22, 46.81], [-12.02, 0.96, 46.64], [-10.32, 0.54, 44.89], [-5.72, -2.39, 44.16], [-9.84, 2.22, 42.2], [-12.02, 0.97, 42.2], [-10.32, 0.55, 40.21], [-5.72, -2.39, 39.59], [-10.81, -1.13, 37.97], [-12.02, 0.97, 37.45], [-10.34, 0.52, 35.38], [-5.73, -2.39, 35.4], [-7.42, -1.98, 46.81], [-9.6, -3.23, 46.64], [-7.9, -3.65, 44.89], [-9.11, -1.55, 44.16], [-7.42, -1.97, 42.2], [-9.59, -3.23, 42.2], [-7.9, -3.65, 40.21], [-9.11, -1.55, 39.58], [-14.2, -0.29, 37.97], [-9.59, -3.23, 37.44], [-7.92, -3.7, 35.42], [-9.09, -1.55, 35.35], [-10.81, -1.14, 46.81], [-4.27, 2.64, 46.64], [-2.57, 2.22, 44.89], [-12.5, -0.72, 44.16], [-10.81, -1.13, 42.2], [-4.27, 2.64, 42.2], [-11.29, -2.81, 40.21], [-12.5, -0.72, 39.58], [-3.05, 0.54, 37.96], [-4.27, 2.64, 37.44], [-2.59, 2.2, 35.4], [-12.48, -0.71, 35.33], [-5.48, 4.74, 46.81], [-7.66, 3.48, 46.64], [-5.96, 3.06, 44.89], [-1.36, 0.12, 44.16], [-14.2, -0.29, 42.2], [-7.66, 3.48, 42.2], [-5.96, 3.06, 40.21], [-1.36, 0.13, 39.58], [-6.45, 1.38, 37.96], [-7.65, 3.48, 37.44], [-5.95, 3.09, 35.36], [-1.37, 0.13, 35.34]], "largest_force_eV_per_A": 0.029}, "notes_on_the_results": {"warnings": ["Alone, the slab of MgMoN₂ has states deep in its gap, as a face that isn't fully reconstructed does. Its bare levels, the dipole and the work may therefore be far from a real surface's, and so may the line-up where the crystals hardly bond.", "The Fermi level has reached r²SCAN's own valence band, whose carriers hold it back, so the barriers are less sure. The edges are read just behind the relaxed atoms.", "A negative barrier's size isn't reliable, since the edges were corrected after the charge had settled, and the k-mesh misses the band's extremum. It means that there is little or no barrier, and that the other is about the gap."]}, "run_times": ["structure search with the learned potential PET-MAD and D3 (272 atoms): 470 s on 16 vCPUs (AMD EPYC).", "r²SCAN+rVV10 potentials and edges of a bulk crystal in our DFT code (8 atoms): 4 s on 16 vCPUs (AMD EPYC).", "HSE06 band edges of a bulk crystal in our DFT code (8 atoms): 5 s on 16 vCPUs (AMD EPYC).", "r²SCAN+rVV10 relaxation of a slab in our DFT code, 8 runs (72 to 272 atoms): 38 to 3,890 s each on 16 vCPUs (AMD EPYC, Intel Xeon).", "r²SCAN+rVV10 single point of a slab in our DFT code, 4 runs (200 to 272 atoms): 152 to 543 s each on 60 vCPUs (Intel Xeon).", "r²SCAN+rVV10 single point of a slab in our DFT code, 3 runs (72 atoms): 52 to 80 s each on 16 vCPUs (AMD EPYC, Intel Xeon)."]}